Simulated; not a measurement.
{"material": "P-1 Fe₃Al₂Si₃(001) on R-3m KSmS₂(0001)", "family": "junctions of semiconductors and insulators", "design": {"substrate": "KSmS2", "film": "Fe3Al2Si3", "fit": 1}, "method": "One abrupt interface between two stoichiometric slabs in vacuum, at 0 K, with the film strained to the substrate. Indices are on the axes of each space group's standard setting. Each crystal was relaxed beforehand in r²SCAN+rVV10 in VASP. The learned potential PET-MAD ranked its faces and endings, and with D3 chose the arrangement, and but for magnetic metals and some other magnets set the film's thinning and inner displacements and each slab's far face, which DFT holds as they are. r²SCAN+rVV10 in our DFT code (PAW, 480 eV, dipole correction) relaxed up to 6 Å on each side of the interface, and the same atoms of each slab alone, for up to three pairs of endings. The values are those of the pair with the highest work of separation less the cost of its two cuts, which is the potential's less what the bare slabs gain in DFT. Band edges are those of the unstrained bulk crystals in HSE06, plus any spin–orbit shift from r²SCAN in VASP, lined up by the atoms' potentials in each slab's middle, and followed to the interface along any field there.", "check_against_measurements": {"summary": "The valence offsets were compared with published measurements on 103 pairs, whatever face was measured, and the conduction offsets on 40, many of them derived from measured gaps. They were 0.91 and 0.93 eV off (root mean square). Half of the valence offsets were within 0.38 eV, but 19 missed by over 1 eV, and the worst by 3.9 eV. Sorted afterwards, those with a face that is said to be made neutral by a partly filled plane, or with a warning of a field, did no better than predicting no change, and those with a gap of over 6 eV were about 1.2 eV off. The work and the dipole are unchecked. About a fifth of the library was added after this comparison: most of its magnets, ordered alloys and semimetals, every crystal of over 24 atoms, and those with Pr, Nd or a noble gas.", "properties": {"valence offset": {"bar": "missed, with a mean error in a change of 0.92 eV, against a bar of 0.35 and 1.76 for predicting no change", "least_change_taken_as_resolved": "0.95 eV"}, "conduction offset": {"bar": "missed, with a mean error in a change of 0.70 eV, against a bar of 0.35 and 1.42 for predicting no change", "least_change_taken_as_resolved": "0.95 eV"}}}, "known_limit": "Where our DFT code holds a lanthanide's 4f shell in the core, it uses pslibrary's PAW files with an added f projector. That projector was set by agreement with VASP, so a repeat in VASP isn't wholly independent.", "warnings": ["The 4f electrons of Sm are held in the core, as for a trivalent atom, by pslibrary's PAW files with an added f projector that was set by agreement with VASP.", "Nothing tests how far the two crystals would react in time, or whether this interface could be grown. Other faces, endings or oxygen contents can give very different values."], "caution": "Some of these results are doubtful; see the notes after them.", "substrate": {"formula": "KSmS2", "space_group": "R-3m", "lattice_lengths_A": [4.114, 4.114, 21.859], "face": "(0001)", "cells_in_the_ending": 2, "outer_planes_before_relaxing": "K, S₂ at 2.1 Å", "on_the_relaxed_bare_face": "each element's outermost atom lies at a depth of 0.0 Å for K, 1.8 Å for S and 3.4 Å for Sm", "hse06_gap_eV": 3.09, "r2scan_rvv10_gap_without_spin_orbit_coupling_eV": 2.55, "spin_orbit_coupling_included": true, "bare_ionisation_energy_eV": 2.46, "bare_electron_affinity_eV": -0.63}, "film": {"formula": "Fe3Al2Si3", "space_group": "P-1", "lattice_lengths_A": [4.556, 6.258, 7.379], "face": "(001)", "cells_in_the_ending": 1, "outer_planes_before_relaxing": "Al, Fe at 0.7 Å, Si at 1.1 Å, FeAl at 2.1 Å", "on_the_relaxed_bare_face": "each element's outermost atom lies at a depth of 0.0 Å for Al, 0.4 Å for Fe and 0.8 Å for Si", "note": "The lattice lengths are the unstrained crystal's, and the bare levels the strained film's.", "hse06_gap_eV": 1.0, "r2scan_rvv10_gap_without_spin_orbit_coupling_eV": 0.41, "spin_orbit_coupling_included": false, "bare_ionisation_energy_eV": 4.71, "bare_electron_affinity_eV": 3.7}, "fit": "3 cells of Fe₃Al₂Si₃(001) on 6 of KSmS₂(0001), with [110] along [10-10], in 88.0 Å² and 264 atoms; the film is strained by +4.3% and +0.4% in the plane and −1.0% along its normal", "values": {"valence_offset_eV": 2.23, "conduction_offset_eV": 0.14, "work_of_separation_J_per_m2": 0.56, "shortest_distance_across_A": 2.27, "interface_dipole_eV": 4.47, "alignment": "between types I and II, as the two conduction edges are nearly level"}, "standard_errors": {"valence_offset_eV": 0.05, "conduction_offset_eV": 0.05, "interface_dipole_eV": 0.05}, "definitions": {"valence_offset_eV": "The film's valence edge less the substrate's.", "conduction_offset_eV": "The film's conduction edge less the substrate's.", "work_of_separation_J_per_m2": "The energy to part the interface into two relaxed slabs, with the film still strained.", "shortest_distance_across_A": "The shortest distance between an atom of the substrate and one of the film.", "interface_dipole_eV": "How far joining raises the film's levels against the substrate's, from where a common vacuum level puts them.", "standard_errors": "Rough allowances for tied endings, a field in a slab, charge in r²SCAN's bands or a semimetal's gap on the k-mesh. They aren't statistical, and leave out the method's own error."}, "search": ["the learned potential PET-MAD, with D3's dispersion, relaxed 32 placings, and has a work of separation of 0.60 J/m² for this one", "KSmS₂(0001) is made neutral by a partly filled outer plane, and ends, before relaxing and in 2 cells of its face, in K, S₂ at 2.1 Å", "Fe₃Al₂Si₃ ends, before relaxing and in one cell of its face, in Al, Fe at 0.7 Å, Si at 1.1 Å, FeAl at 2.1 Å", "the potential has no spin, and was given Y in place of Sm"], "other_endings": [], "bonding": "shortest distance across 2.27 Å (Fe–S, the film's atom first); contacts within 1.17 times their covalent radii and 0.7 Å of both atoms' shortest: Fe–S 1.1 per nm² at 2.27 Å, Al–S 1.1 per nm² at 2.29 Å, Fe–K 5.7 per nm² at 3.19–3.66 Å, Al–K 4.5 per nm² at 3.22–3.77 Å, Si–K 4.5 per nm² at 3.36–3.61 Å", "structure": {"cell_A": [[0.0, 7.126, 0.0], [-12.343, 0.0, 0.0], [0.0, 0.0, 64.0]], "symbols": "K S S Sm Sm S S K K S S Sm Sm S S K K S S Sm Sm S S K K S S Sm Sm S S K K S S Sm Sm S S K K S S Sm Sm S S K K S S Sm Sm S S K K S S Sm Sm S S K K S S Sm Sm S S K Al Fe Si Fe Al Si Fe Si Si Fe Si Al Fe Si Fe Al Al Fe Si Fe Al Si Fe Si Si Fe Si Al Fe Si Fe Al Al Fe Si Fe Al Si Fe Si Si Fe Si Al Fe Si Fe Al Al Fe Si Fe Al Si Fe Si Si Fe Si Al Fe Si Fe Al Al Fe Si Fe Al Si Fe Si Si Fe Si Al Fe Si Fe Al Al Fe Si Fe Al Si Fe Si Si Fe Si Al Fe Si Fe Al Al Fe Si Fe Al Si Fe Si Si Fe Si Al Fe Si Fe Al Al Fe Si Fe Al Si Fe Si Si Fe Si Al Fe Si Fe Al Al Fe Si Fe Al Si Fe Si Si Fe Si Al Fe Si Fe Al Al Fe Si Fe Al Si Fe Si Si Fe Si Al Fe Si Fe Al Al Fe Si Fe Al Si Fe Si Si Fe Si Al Fe Si Fe Al Al Fe Si Fe Al Si Fe Si Si Fe Si Al Fe Si Fe Al", "substrate_atoms": 72, "positions_from_the_learned_potential_A": [[-6.17, 3.6, 7.19], [-8.23, 2.4, 9.0], [-6.17, 5.92, 9.04], [-6.17, 1.16, 10.43], [-8.23, 4.77, 10.5], [-4.12, 0.02, 11.92], [-6.17, 3.54, 11.92], [-8.23, 2.38, 14.04], [-6.17, 5.94, 14.04], [-6.17, 1.19, 16.16], [-8.23, 4.75, 16.16], [-8.23, 0.0, 17.68], [-6.17, 3.56, 17.68], [-6.17, 5.94, 19.2], [-4.11, 2.38, 19.2], [-6.17, 1.19, 21.33], [-8.23, 4.75, 21.33], [-8.26, 7.11, 23.39], [-6.17, 3.55, 23.37], [-6.16, 5.9, 24.88], [-8.24, 2.34, 24.87], [-4.09, 4.74, 26.32], [-6.16, 1.12, 26.17], [-6.11, 3.12, 28.19], [-2.06, 3.6, 7.19], [-4.12, 2.4, 9.0], [-2.06, 5.92, 9.04], [-2.06, 1.16, 10.43], [-4.12, 4.77, 10.5], [-0.0, 0.02, 11.92], [-2.06, 3.54, 11.92], [-4.11, 2.38, 14.04], [-2.06, 5.94, 14.04], [-2.06, 1.19, 16.16], [-4.11, 4.75, 16.16], [-4.11, 0.0, 17.68], [-2.06, 3.56, 17.68], [-2.06, 5.94, 19.2], [-0.0, 2.38, 19.2], [-2.06, 1.19, 21.33], [-4.11, 4.75, 21.33], [-4.11, 7.11, 23.35], [-2.04, 3.57, 23.37], [-2.06, 5.95, 24.81], [-4.1, 2.36, 24.85], [-0.06, 4.81, 26.31], [-2.07, 1.22, 26.22], [-2.14, 6.38, 28.39], [-10.29, 3.6, 7.19], [-0.0, 2.4, 9.0], [-10.29, 5.92, 9.04], [-10.29, 1.16, 10.43], [-0.0, 4.77, 10.5], [-8.23, 0.02, 11.92], [-10.29, 3.54, 11.92], [-12.34, 2.38, 14.04], [-10.29, 5.94, 14.04], [-10.29, 1.19, 16.16], [-12.34, 4.75, 16.16], [-12.34, 0.0, 17.68], [-10.29, 3.56, 17.68], [-10.29, 5.94, 19.2], [-8.23, 2.38, 19.2], [-10.29, 1.19, 21.33], [-12.34, 4.75, 21.33], [-12.31, 0.02, 23.4], [-10.3, 3.58, 23.43], [-10.29, 5.97, 24.94], [-12.34, 2.39, 24.94], [-8.19, 4.71, 26.3], [-10.27, 1.23, 26.4], [-10.33, 3.97, 28.32], [-7.56, 0.76, 56.81], [-9.64, 1.9, 56.41], [-5.44, 1.8, 56.07], [-7.61, 3.08, 55.34], [-11.36, 0.85, 55.22], [-8.66, 1.14, 54.54], [-6.08, 0.73, 54.07], [-6.05, 3.23, 53.79], [-8.29, 4.09, 53.35], [-8.29, 6.57, 52.98], [-9.95, 1.46, 52.48], [-7.05, 1.57, 52.03], [-10.89, 6.61, 51.76], [-8.84, 5.65, 50.96], [-8.92, 0.82, 50.57], [-8.6, 3.2, 50.53], [-10.86, 2.21, 49.85], [-6.44, 2.21, 49.81], [-10.62, 6.88, 49.43], [-8.57, 5.91, 48.63], [-8.31, 1.48, 48.37], [-5.42, 1.59, 47.86], [-7.02, 3.55, 47.39], [-11.16, 1.26, 47.02], [-9.25, 6.92, 46.63], [-9.28, 2.27, 46.26], [-6.76, 1.85, 45.8], [-8.0, 4.33, 45.29], [-7.73, 7.04, 45.03], [-9.8, 1.31, 44.23], [-5.76, 1.24, 43.84], [-9.56, 5.99, 43.8], [-7.7, 2.62, 43.13], [-11.51, 0.25, 43.08], [-7.47, 0.17, 42.7], [-9.52, 1.57, 41.9], [-5.16, 1.89, 41.64], [-10.49, 6.76, 41.13], [-7.98, 6.34, 40.67], [-8.0, 1.67, 40.29], [-10.21, 2.59, 39.9], [-6.12, 2.68, 39.53], [-7.72, 4.64, 39.07], [-8.95, 7.12, 38.56], [-8.69, 2.7, 38.3], [-6.64, 1.72, 37.5], [-6.72, 4.02, 37.11], [-10.51, 1.65, 37.07], [-8.66, 5.41, 36.4], [-8.35, 0.66, 36.35], [-8.42, 2.96, 35.97], [-6.38, 2.0, 35.17], [-10.22, 7.03, 34.9], [-7.33, 0.04, 34.43], [-8.96, 2.03, 33.94], [-8.97, 4.51, 33.56], [-7.09, 3.01, 33.14], [-11.18, 0.74, 32.85], [-8.63, 0.35, 32.34], [-10.0, 2.94, 31.72], [-5.51, 3.16, 31.6], [-7.66, 4.45, 30.87], [-7.62, 6.71, 30.47], [-9.71, 0.68, 29.99], [-11.68, 3.13, 56.81], [-1.42, 4.28, 56.41], [-9.55, 4.17, 56.07], [-11.72, 5.46, 55.34], [-3.14, 3.23, 55.22], [-0.43, 3.52, 54.54], [-10.2, 3.1, 54.07], [-10.16, 5.6, 53.79], [-0.07, 6.47, 53.35], [-0.07, 1.82, 52.98], [-1.73, 3.83, 52.48], [-11.16, 3.95, 52.03], [-2.66, 1.86, 51.76], [-0.61, 0.9, 50.96], [-0.69, 3.2, 50.57], [-0.37, 5.58, 50.53], [-2.63, 4.58, 49.85], [-10.55, 4.59, 49.81], [-2.4, 2.13, 49.43], [-0.34, 1.15, 48.63], [-0.09, 3.86, 48.37], [-9.54, 3.97, 47.86], [-11.14, 5.93, 47.39], [-2.93, 3.64, 47.02], [-1.02, 2.17, 46.63], [-1.05, 4.64, 46.26], [-10.88, 4.22, 45.8], [-12.11, 6.71, 45.29], [-11.85, 2.28, 45.03], [-1.57, 3.69, 44.23], [-9.88, 3.61, 43.84], [-1.33, 1.24, 43.8], [-11.82, 5.0, 43.13], [-3.28, 2.62, 43.08], [-11.58, 2.54, 42.7], [-1.3, 3.94, 41.9], [-9.27, 4.27, 41.64], [-2.27, 2.01, 41.13], [-12.09, 1.59, 40.67], [-12.11, 4.05, 40.29], [-1.98, 4.96, 39.9], [-10.23, 5.05, 39.53], [-11.83, 7.01, 39.07], [-0.72, 2.37, 38.56], [-0.46, 5.07, 38.3], [-10.75, 4.1, 37.5], [-10.83, 6.4, 37.11], [-2.29, 4.03, 37.07], [-0.43, 0.66, 36.4], [-0.12, 3.04, 36.35], [-0.19, 5.33, 35.97], [-10.49, 4.37, 35.16], [-1.99, 2.28, 34.9], [-11.43, 2.4, 34.44], [-0.73, 4.39, 33.95], [-0.74, 6.88, 33.58], [-11.21, 5.37, 33.13], [-2.95, 3.13, 32.85], [-0.39, 2.71, 32.36], [-1.75, 5.31, 31.74], [-9.64, 5.52, 31.57], [-11.79, 6.76, 30.86], [-11.74, 1.9, 30.52], [-1.46, 3.05, 30.04], [-3.45, 5.51, 56.81], [-5.53, 6.65, 56.41], [-1.32, 6.55, 56.07], [-3.49, 0.7, 55.34], [-7.25, 5.6, 55.22], [-4.54, 5.89, 54.54], [-1.97, 5.48, 54.07], [-1.93, 0.85, 53.79], [-4.18, 1.72, 53.35], [-4.18, 4.2, 52.98], [-5.84, 6.21, 52.48], [-2.94, 6.32, 52.03], [-6.77, 4.24, 51.76], [-4.73, 3.27, 50.96], [-4.81, 5.57, 50.57], [-4.49, 0.82, 50.53], [-6.75, 6.96, 49.85], [-2.32, 6.96, 49.81], [-6.51, 4.51, 49.43], [-4.45, 3.53, 48.63], [-4.2, 6.23, 48.37], [-1.31, 6.34, 47.86], [-2.91, 1.18, 47.39], [-7.04, 6.01, 47.02], [-5.14, 4.55, 46.63], [-5.16, 7.02, 46.26], [-2.65, 6.6, 45.8], [-3.88, 1.96, 45.29], [-3.62, 4.66, 45.03], [-5.68, 6.06, 44.23], [-1.65, 5.99, 43.84], [-5.44, 3.61, 43.8], [-3.59, 0.25, 43.13], [-7.39, 5.0, 43.08], [-3.35, 4.92, 42.7], [-5.41, 6.32, 41.9], [-1.04, 6.64, 41.64], [-6.38, 4.38, 41.13], [-3.87, 3.97, 40.67], [-3.89, 6.43, 40.29], [-6.09, 0.21, 39.9], [-2.01, 0.3, 39.53], [-3.6, 2.26, 39.07], [-4.84, 4.75, 38.56], [-4.57, 0.32, 38.3], [-2.52, 6.48, 37.5], [-2.6, 1.65, 37.11], [-6.4, 6.4, 37.07], [-4.54, 3.03, 36.4], [-4.23, 5.41, 36.35], [-4.31, 0.58, 35.97], [-2.26, 6.74, 35.17], [-6.1, 4.67, 34.9], [-3.18, 4.77, 34.46], [-4.85, 6.79, 33.95], [-4.84, 2.13, 33.59], [-2.98, 0.61, 33.13], [-7.06, 5.52, 32.84], [-4.47, 5.08, 32.42], [-5.93, 0.67, 31.73], [-1.41, 0.75, 31.58], [-3.57, 2.02, 30.87], [-3.5, 4.29, 30.53], [-5.52, 5.59, 30.2]], "relaxed_positions_A": [[-6.17, 3.6, 7.19], [-8.23, 2.4, 9.0], [-6.17, 5.92, 9.04], [-6.17, 1.16, 10.43], [-8.23, 4.77, 10.5], [-4.12, 0.02, 11.92], [-6.17, 3.54, 11.92], [-8.23, 2.38, 14.04], [-6.17, 5.94, 14.04], [-6.17, 1.19, 16.16], [-8.23, 4.75, 16.16], [-8.23, 0.0, 17.68], [-6.17, 3.56, 17.68], [-6.17, 5.94, 19.2], [-4.11, 2.38, 19.2], [-6.17, 1.19, 21.33], [-8.23, 4.75, 21.33], [-8.34, 7.1, 23.48], [-6.18, 3.56, 23.33], [-6.16, 5.91, 24.99], [-8.06, 2.4, 24.81], [-4.12, 4.72, 26.4], [-6.22, 1.13, 26.28], [-6.06, 2.97, 28.45], [-2.06, 3.6, 7.19], [-4.12, 2.4, 9.0], [-2.06, 5.92, 9.04], [-2.06, 1.16, 10.43], [-4.12, 4.77, 10.5], [-0.0, 0.02, 11.92], [-2.06, 3.54, 11.92], [-4.11, 2.38, 14.04], [-2.06, 5.94, 14.04], [-2.06, 1.19, 16.16], [-4.11, 4.75, 16.16], [-4.11, 0.0, 17.68], [-2.06, 3.56, 17.68], [-2.06, 5.94, 19.2], [0.0, 2.38, 19.2], [-2.06, 1.19, 21.33], [-4.11, 4.75, 21.33], [-4.15, 7.1, 23.36], [-2.03, 3.54, 23.43], [-2.12, 5.96, 24.92], [-4.13, 2.36, 24.93], [-0.06, 4.83, 26.43], [-2.18, 1.18, 26.39], [-2.04, 6.43, 28.65], [-10.29, 3.6, 7.19], [-0.0, 2.4, 9.0], [-10.29, 5.92, 9.04], [-10.29, 1.16, 10.43], [-0.0, 4.77, 10.5], [-8.23, 0.02, 11.92], [-10.29, 3.54, 11.92], [-12.34, 2.38, 14.04], [-10.29, 5.94, 14.04], [-10.29, 1.19, 16.16], [-12.34, 4.75, 16.16], [-12.34, 0.0, 17.68], [-10.29, 3.56, 17.68], [-10.29, 5.94, 19.2], [-8.23, 2.38, 19.2], [-10.29, 1.19, 21.33], [-12.34, 4.75, 21.33], [-12.27, 0.06, 23.55], [-10.36, 3.42, 23.51], [-10.31, 5.7, 24.89], [-12.54, 2.42, 25.11], [-8.25, 4.63, 26.38], [-10.97, 1.48, 28.29], [-10.34, 4.51, 28.66], [-7.53, 0.81, 56.91], [-9.61, 1.95, 56.51], [-5.4, 1.85, 56.17], [-7.57, 3.13, 55.44], [-11.33, 0.9, 55.32], [-8.62, 1.19, 54.64], [-6.05, 0.78, 54.16], [-6.01, 3.28, 53.89], [-8.26, 4.14, 53.45], [-8.26, 6.62, 53.08], [-9.92, 1.51, 52.58], [-7.01, 1.62, 52.12], [-10.85, 6.66, 51.86], [-8.81, 5.7, 51.06], [-8.88, 0.87, 50.67], [-8.57, 3.25, 50.63], [-10.83, 2.26, 49.95], [-6.4, 2.26, 49.91], [-10.59, 6.93, 49.52], [-8.53, 5.96, 48.73], [-8.28, 1.53, 48.46], [-5.39, 1.64, 47.96], [-6.99, 3.6, 47.49], [-11.12, 1.31, 47.12], [-9.22, 6.97, 46.73], [-9.24, 2.32, 46.36], [-6.73, 1.9, 45.9], [-7.96, 4.39, 45.39], [-7.7, 7.09, 45.13], [-9.76, 1.36, 44.33], [-5.73, 1.29, 43.94], [-9.52, 6.04, 43.9], [-7.67, 2.67, 43.22], [-11.47, 0.3, 43.18], [-7.43, 0.22, 42.79], [-9.49, 1.62, 42.0], [-5.12, 1.94, 41.73], [-10.46, 6.81, 41.23], [-7.94, 6.39, 40.76], [-7.96, 1.73, 40.39], [-10.17, 2.64, 40.0], [-6.08, 2.73, 39.63], [-7.68, 4.69, 39.17], [-8.91, 7.17, 38.66], [-8.65, 2.75, 38.4], [-6.6, 1.78, 37.6], [-6.68, 4.07, 37.21], [-10.48, 1.7, 37.17], [-8.62, 5.46, 36.49], [-8.31, 0.71, 36.45], [-8.39, 3.01, 36.06], [-6.34, 2.04, 35.27], [-10.17, 7.1, 35.0], [-7.31, 0.1, 34.51], [-8.93, 2.08, 34.03], [-8.94, 4.52, 33.63], [-7.05, 3.05, 33.25], [-11.16, 0.8, 32.95], [-8.61, 0.41, 32.42], [-9.91, 2.86, 31.81], [-5.49, 3.19, 31.7], [-7.64, 4.5, 30.98], [-7.55, 6.78, 30.59], [-9.6, 0.66, 29.93], [-11.64, 3.18, 56.91], [-1.38, 4.33, 56.51], [-9.52, 4.22, 56.17], [-11.69, 5.51, 55.44], [-3.1, 3.28, 55.32], [-0.39, 3.57, 54.64], [-10.16, 3.15, 54.16], [-10.12, 5.65, 53.89], [-0.03, 6.52, 53.45], [-0.03, 1.87, 53.08], [-1.69, 3.88, 52.58], [-11.13, 4.0, 52.12], [-2.62, 1.91, 51.86], [-0.58, 0.95, 51.06], [-0.66, 3.25, 50.67], [-0.34, 5.63, 50.63], [-2.6, 4.63, 49.95], [-10.51, 4.64, 49.91], [-2.36, 2.18, 49.52], [-0.3, 1.21, 48.73], [-0.05, 3.91, 48.46], [-9.5, 4.02, 47.96], [-11.1, 5.98, 47.49], [-2.89, 3.69, 47.12], [-0.99, 2.22, 46.73], [-1.01, 4.69, 46.36], [-10.84, 4.27, 45.9], [-12.07, 6.76, 45.39], [-11.81, 2.34, 45.13], [-1.53, 3.74, 44.33], [-9.84, 3.66, 43.94], [-1.29, 1.29, 43.9], [-11.78, 5.05, 43.22], [-3.24, 2.67, 43.18], [-11.54, 2.6, 42.79], [-1.26, 3.99, 42.0], [-9.23, 4.32, 41.73], [-2.23, 2.06, 41.23], [-12.06, 1.64, 40.76], [-12.08, 4.1, 40.39], [-1.94, 5.01, 40.0], [-10.2, 5.11, 39.63], [-11.8, 7.06, 39.17], [-0.69, 2.42, 38.66], [-0.42, 5.12, 38.4], [-10.72, 4.15, 37.6], [-10.8, 6.45, 37.21], [-2.25, 4.08, 37.17], [-0.39, 0.71, 36.49], [-0.08, 3.09, 36.45], [-0.16, 5.38, 36.06], [-10.45, 4.42, 35.26], [-1.95, 2.32, 35.0], [-11.4, 2.48, 34.52], [-0.69, 4.44, 34.02], [-0.7, 6.91, 33.66], [-11.16, 5.43, 33.25], [-2.93, 3.15, 32.95], [-0.32, 2.71, 32.43], [-1.69, 5.29, 31.86], [-9.62, 5.6, 31.65], [-11.72, 6.81, 31.05], [-11.65, 1.88, 30.42], [-1.44, 2.99, 30.1], [-3.41, 5.56, 56.91], [-5.49, 6.7, 56.51], [-1.29, 6.6, 56.17], [-3.46, 0.76, 55.44], [-7.21, 5.65, 55.32], [-4.51, 5.94, 54.64], [-1.93, 5.53, 54.16], [-1.9, 0.9, 53.89], [-4.14, 1.77, 53.45], [-4.14, 4.25, 53.08], [-5.8, 6.26, 52.58], [-2.9, 6.37, 52.12], [-6.74, 4.29, 51.86], [-4.69, 3.32, 51.06], [-4.77, 5.62, 50.67], [-4.45, 0.88, 50.63], [-6.71, 7.01, 49.95], [-2.29, 7.01, 49.91], [-6.47, 4.56, 49.52], [-4.42, 3.58, 48.73], [-4.16, 6.28, 48.46], [-1.27, 6.4, 47.96], [-2.87, 1.23, 47.49], [-7.01, 6.06, 47.12], [-5.1, 4.6, 46.73], [-5.13, 7.07, 46.36], [-2.61, 6.65, 45.9], [-3.84, 2.01, 45.39], [-3.58, 4.71, 45.13], [-5.65, 6.11, 44.33], [-1.61, 6.04, 43.94], [-5.41, 3.66, 43.9], [-3.55, 0.3, 43.22], [-7.36, 5.05, 43.18], [-3.32, 4.97, 42.79], [-5.37, 6.37, 42.0], [-1.01, 6.7, 41.73], [-6.34, 4.43, 41.23], [-3.83, 4.02, 40.76], [-3.85, 6.48, 40.39], [-6.06, 0.26, 40.0], [-1.97, 0.35, 39.63], [-3.57, 2.31, 39.17], [-4.8, 4.8, 38.66], [-4.54, 0.37, 38.4], [-2.49, 6.53, 37.6], [-2.57, 1.7, 37.21], [-6.36, 6.45, 37.17], [-4.51, 3.08, 36.49], [-4.2, 5.46, 36.45], [-4.27, 0.63, 36.06], [-2.22, 6.79, 35.27], [-6.07, 4.72, 35.0], [-3.15, 4.83, 34.54], [-4.81, 6.83, 34.04], [-4.81, 2.16, 33.69], [-2.95, 0.66, 33.23], [-7.03, 5.53, 32.95], [-4.44, 5.09, 32.5], [-5.85, 0.64, 31.89], [-1.37, 0.82, 31.68], [-3.53, 2.07, 30.98], [-3.44, 4.32, 30.61], [-5.48, 5.57, 30.26]], "largest_force_eV_per_A": 0.016}, "notes_on_the_results": {"warnings": ["The slab of KSmS₂ carries a field, by which its levels are put 0.34 eV lower at the interface than in its middle. The values are less sure for that.", "KSmS₂'s bare levels, and so the dipole, are those of its partly filled plane, and may be far from a real surface's. So may the line-up, where the crystals hardly bond.", "Alone, the slab of Fe₃Al₂Si₃ has states deep in its gap, as a face that isn't fully reconstructed does. Its bare levels, the dipole and the work may therefore be far from a real surface's, and so may the line-up where the crystals hardly bond.", "The joined cell has next to no gap in r²SCAN, so the offsets depend on how the states there are filled.", "The joined cell has rearranged, moving an atom of K in KSmS₂ by 2.9 Å, and another search could end elsewhere.", "The crystals have begun to react or mix, and the values include that. These atoms have lost at least half of their shortest bonds to their own crystal, and are bonded to the other: 1 S of KSmS₂ (from Sm to Fe).", "Alone, the slab of KSmS₂ has rearranged, moving an atom of K by 2.5 Å, much as in the joined cell. Its bare levels are that slab's, and the work is measured against it."]}, "run_times": ["structure search with the learned potential PET-MAD and D3 (264 atoms): 423 s on 16 vCPUs (AMD EPYC).", "r²SCAN+rVV10 potentials and edges of a bulk crystal in our DFT code, 2 runs (4 to 16 atoms): 5 to 7 s each on 16 vCPUs (AMD EPYC).", "HSE06 band edges of a bulk crystal in our DFT code (4 atoms): 26 s on 16 vCPUs (Intel Xeon).", "HSE06 band edges of a bulk crystal in our DFT code (16 atoms): 9 s on 16 vCPUs (AMD EPYC).", "r²SCAN+rVV10 relaxation of a slab in our DFT code, 2 runs (264 atoms): 5,414 to 14,459 s each on 16 vCPUs (AMD EPYC).", "r²SCAN+rVV10 single point of a slab in our DFT code (264 atoms): 4,269 s on 60 vCPUs (AMD EPYC).", "r²SCAN+rVV10 relaxation of a slab in our DFT code, 2 runs (72 to 192 atoms): 83 to 386 s each on 16 vCPUs (AMD EPYC).", "r²SCAN+rVV10 single point of a slab in our DFT code, 2 runs (72 to 192 atoms): 41 to 245 s each on 16 vCPUs (AMD EPYC, Intel Xeon).", "r²SCAN+rVV10 single point of a slab in our DFT code, with no result as it stopped with an error, 2 runs: 954 to 1,246 s each on 16 vCPUs (AMD EPYC)."]}